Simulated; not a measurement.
{"formula": "CsInBr4", "space_group": "Pnma", "property": "orbital make-up of the electronic states", "method": {"name": "r²SCAN+rVV10, with Löwdin's projections of the states", "program": "our DFT code", "known_error": "In our tests on 61 crystals, our DFT code and VASP agreed within 0.05 eV on a centre and 1 point on a share nine times in ten, but another choice of orbitals often changes a share by 10 to 60% of itself, and typically moves a centre by 0.1 eV, or by 0.3 for an early metal's d and 0.7 for a metal's p."}, "notes": ["Our DFT code projects the states on free atoms' orbitals, made orthogonal by Löwdin's method, and our own script averages over energy, so counts and shares are approximate.", "A shell's centre is the mean energy of the middle 80% of its filled states, over all its element's atoms, and its marks are the means around their 10% and 90% points. Its count includes its share of the bonds, so a formally empty shell has one too.", "Energies are from the valence-band top, and states are counted down to −17 eV. A shell may have gaps between its marks, so its centre is a mean and needn't be a level. Weight in a distant band can pull a mark far out, and the centre too.", "The shares of the highest filled and the lowest empty state are means over any states that are degenerate with them. Those within 0.3 eV can differ, since a flatter band nearby can outweigh that state.", "The rest of the states lies in shells that aren't named, such as most elements' outer s, or in no orbital, as between the atoms. Most metals' empty p shells aren't projected on, so their neighbours' counts and shares take in part of that weight.", "The empty d shell of Cs isn't projected on, so the other atoms' shares take in part of that weight.", "These states are calculated without spin–orbit coupling, which would split Br 4p, Cs 5p and In 5p.", "The remaining notes are on the crystal's structure and ground state.", "The gap of a halide in r²SCAN+rVV10 is typically 25 to 35% too narrow, by our tests."], "caution": "The crystal's structure or ground state is in some doubt; see the notes after the results.", "structure": {"cell": {"a": 12.083, "b": 7.692, "c": 10.161}, "sites": [["Cs", "4c", 0.1831, 0.25, 0.2004], ["In", "4c", 0.0736, 0.25, 0.6878], ["Br", "4c", 0.2565, 0.25, 0.5698], ["Br", "4c", 0.4099, 0.25, 0.9645], ["Br", "8d", 0.0744, 0.5091, 0.8384]], "relaxed_in": "r²SCAN+rVV10", "starting_structure": "a guess, made by putting other elements into another crystal's structure, and relaxing or resizing it with learned potentials"}, "values": {"filled_shells": {"Cs 5p": {"electrons_per_atom": 6.0, "centre_eV": -6.41, "lower_mark_eV": -6.5, "upper_mark_eV": -6.4}, "In 5s": {"electrons_per_atom": 0.9, "centre_eV": -5.56, "lower_mark_eV": -13.7, "upper_mark_eV": -4.3}, "In 5p": {"electrons_per_atom": 1.5, "centre_eV": null, "lower_mark_eV": null, "upper_mark_eV": -1.5}, "Br 4p": {"electrons_per_atom": 5.4, "centre_eV": -0.99, "lower_mark_eV": -2.7, "upper_mark_eV": -0.2}}, "shares_within_0.3_eV_of_the_valence_band_top_percent": {"Br 4p": 98, "the rest": 1}, "shares_within_0.3_eV_of_the_conduction_band_bottom_percent": {"In 5s": 44, "Br 4p": 34, "the rest": 21}, "shares_of_the_highest_filled_state_percent": {"Br 4p": 99, "the rest": 1}, "shares_of_the_lowest_empty_state_percent": {"In 5s": 41, "Br 4p": 30, "the rest": 30}}, "ground_state": {"method": "r²SCAN+rVV10", "program": "our DFT code", "energy_above_hull_meV_per_atom": 41, "magnetic_order": "none"}, "notes_on_the_results": {"notes": ["Part of In 5p lies far down, among the s bands, which pull its lower mark down to −13.8 eV, and can pull its centre too, which comes out at −5.20 eV, so neither is given as a value.", "The highest energy at which Cs 5p holds most of the states is −6.34 eV, and the next band begins 1.70 eV above that.", "The remaining notes are on the crystal's structure and ground state.", "The crystal's relaxation moved far from the starting structure.", "Another structure of this formula, one built by analogy with a form of CsTlBr₄, in space group P2_12_12_1, lies 18 meV per atom below the crystal."]}, "run_times": {"this_property": ["Our DFT code, r²SCAN+rVV10 single point with density of states (24 atoms, 36 k-points, 240-point k-mesh for the density of states): 98 s on 16 vCPUs (Intel Xeon)."]}}